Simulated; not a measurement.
{"material": "P2₁ HfZrO₄(001) [ferroelectric hafnia (100)] on I23 Bi₁₂SiO₂₀(100)", "family": "junctions of semiconductors and insulators", "design": {"substrate": "Bi12SiO20", "film": "HfZrO4 P2_1", "fit": 1}, "method": "One abrupt interface between two stoichiometric slabs in vacuum, at 0 K, with the film strained to the substrate. Indices are on the axes of each space group's standard setting. Each crystal was relaxed beforehand in r²SCAN+rVV10 in VASP. The learned potential PET-MAD ranked its faces and endings, and with D3 chose the arrangement, and but for magnetic metals and some other magnets set the film's thinning and inner displacements and each slab's far face, which DFT holds as they are. r²SCAN+rVV10 in our DFT code (PAW, 480 eV, dipole correction) relaxed up to 6 Å on each side of the interface, and the same atoms of each slab alone, for up to three pairs of endings. The values are those of the pair with the highest work of separation less the cost of its two cuts, which is the potential's less what the bare slabs gain in DFT. That pair's bare substrate is then looked up in a table, made once beforehand, of the slabs that this library's calculations relaxed for the same cut of that face. The lowest in the same cell and on the same k-mesh is taken, unless one on another mesh, or in a smaller cell that tiles this one, is clearly lower. Any with more paired anions is passed over. The table's slab is run as it stands, in this cell and on this k-mesh, and here it's 0.13 J/m² lower than the search's own. So the work of separation, the substrate's bare levels and the dipole are that slab's. The bare film is the search's own, and may not be its lowest. The field that carries the joined cell's band edges to the interface is still fitted with the search's own slab. Band edges are those of the unstrained bulk crystals in HSE06, plus any spin–orbit shift, lined up by the atoms' potentials in each slab's middle, and followed to the interface along any field there. The spin–orbit shifts of Bi₁₂SiO₂₀ are HSE06's own, on that build. They're how far the whole zone's edges move, against the mean potential, when the coupling is turned on. The spin–orbit shifts of HfZrO₄ are from r²SCAN in VASP.", "check_against_measurements": {"summary": "The valence offsets were compared with published measurements on 103 pairs, whatever face was measured, and the conduction offsets on 40, many of them derived from measured gaps. They were 0.91 and 0.93 eV off (root mean square). Half of the valence offsets were within 0.38 eV, but 19 missed by over 1 eV, and the worst by 3.9 eV. Sorted afterwards, those with a face that is said to be made neutral by a partly filled plane, or with a warning of a field, did no better than predicting no change, and those with a gap of over 6 eV were about 1.2 eV off. The work and the dipole are unchecked. About a fifth of the library was added after this comparison: most of its magnets, ordered alloys and semimetals, every crystal of over 24 atoms, and those with Pr, Nd or a noble gas.", "properties": {"valence offset": {"bar": "missed, with a mean error in a change of 0.92 eV, against a bar of 0.35 and 1.76 for predicting no change", "least_change_taken_as_resolved": "0.95 eV"}, "conduction offset": {"bar": "missed, with a mean error in a change of 0.70 eV, against a bar of 0.35 and 1.42 for predicting no change", "least_change_taken_as_resolved": "0.95 eV"}}}, "warnings": ["Under this face, HfZrO₄'s ordered cell has planes with unlike shares of Hf and Zr, where a random alloy's are alike. So its bare levels and the values belong to this ordering and ending, and needn't be the alloy's.", "Only those faces of Bi₁₂SiO₂₀ that have small cells were tried, so it may have one of lower energy.", "HfZrO₄ is a small ordered cell, which stands for a crystal whose mixed atoms are usually disordered. Its gap and band edges may differ from a random one's by a few tenths of an eV.", "Nothing tests how far the two crystals would react in time, or whether this interface could be grown. Other faces, endings or oxygen contents can give very different values."], "caution": "Some of these results are doubtful; see the notes after them.", "substrate": {"formula": "Bi12SiO20", "space_group": "I23", "lattice_lengths_A": [10.07, 10.07, 10.07], "face": "(100)", "cells_in_the_ending": 1, "outer_planes_before_relaxing": "O₂, Bi₄O₂ at 0.5 Å, O₄ at 1.2 Å, Bi₄O₂ at 1.8 Å", "on_the_relaxed_bare_face": "each element's outermost atom lies at a depth of 0.0 Å for Bi, 0.3 Å for O and 3.9 Å for Si", "hse06_gap_eV": 3.2, "r2scan_rvv10_gap_without_spin_orbit_coupling_eV": 2.82, "spin_orbit_coupling_included": true, "bare_ionisation_energy_eV": null, "bare_electron_affinity_eV": null}, "film": {"formula": "HfZrO4", "space_group": "P2_1", "lattice_lengths_A": [5.039, 5.06, 5.247], "face": "(001)", "cells_in_the_ending": 1, "outer_planes_before_relaxing": "O, O at 0.5 Å, Hf at 1.0 Å, Hf at 1.4 Å (the cut goes through a plane of O₂, and leaves it partly filled, with O)", "on_the_relaxed_bare_face": "each element's outermost atom lies at a depth of 0.0 Å for O, 0.9 Å for Hf and 3.5 Å for Zr", "note": "The lattice lengths are the unstrained crystal's, and the bare levels the strained film's.", "hse06_gap_eV": 5.7, "r2scan_rvv10_gap_without_spin_orbit_coupling_eV": 4.6, "spin_orbit_coupling_included": true, "bare_ionisation_energy_eV": 8.72, "bare_electron_affinity_eV": 3.02}, "fit": "4 cells of HfZrO₄(001) on 1 of Bi₁₂SiO₂₀(100), with [100] along [001], in 101.4 Å² and 324 atoms; the film is strained by −0.1% and −0.5% in the plane and +0.4% along its normal", "values": {"valence_offset_eV": -1.33, "conduction_offset_eV": 1.17, "work_of_separation_J_per_m2": 1.35, "shortest_distance_across_A": 2.06, "interface_dipole_eV": null, "alignment": "straddling (type I), with the lower conduction edge in Bi₁₂SiO₂₀ and the higher valence edge in Bi₁₂SiO₂₀"}, "standard_errors": {}, "definitions": {"valence_offset_eV": "The film's valence edge less the substrate's.", "conduction_offset_eV": "The film's conduction edge less the substrate's.", "work_of_separation_J_per_m2": "The energy to part the interface into two relaxed slabs, with the film still strained.", "shortest_distance_across_A": "The shortest distance between an atom of the substrate and one of the film.", "interface_dipole_eV": "How far joining raises the film's levels against the substrate's, from where a common vacuum level puts them."}, "search": ["the learned potential PET-MAD, with D3's dispersion, relaxed 128 placings of 4 pairs of endings, and has a work of separation of 1.44 J/m² for this one, against its own bare slabs", "Bi₁₂SiO₂₀ ends, before relaxing and in one cell of its face, in O₂, Bi₄O₂ at 0.5 Å, O₄ at 1.2 Å, Bi₄O₂ at 1.8 Å", "HfZrO₄ ends, before relaxing and in one cell of its face, in O, O at 0.5 Å, Hf at 1.0 Å, Hf at 1.4 Å (the cut goes through a plane of O₂, and leaves it partly filled, with O)", "HfZrO₄'s indices are on its ordered cell's axes, and its (001) is the (100) face of its parent ferroelectric hafnia", "HfZrO₄ is chiral, and the search may have laid it in either hand"], "other_endings": ["with Bi₁₂SiO₂₀ ending in O₂, Bi₄SiO₄ at 1.0 Å, O₂ at 1.9 Å, O₂ at 2.3 Å, the search's own cells rank 0.06 J/m² behind in the same DFT, and that pair was taken no further", "with HfZrO₄ ending in O, O at 0.5 Å, Zr at 1.1 Å, Zr at 1.4 Å (the cut goes through a plane of O₂, and leaves it partly filled, with O), the search's own cells rank 0.14 J/m² behind in the same DFT, and that pair was taken no further"], "bonding": "shortest distance across 2.06 Å (Hf–O, the film's atom first); contacts within 1.17 times their covalent radii and 0.7 Å of both atoms' shortest: Hf–O 5.9 per nm² at 2.06–2.30 Å, O–Bi 4.9 per nm² at 2.27–2.43 Å", "structure": {"cell_A": [[10.07, 0.0, 0.0], [0.0, 10.07, 0.0], [0.0, 0.0, 56.0]], "symbols": "O O Bi Bi O O Si O O Bi Bi O O O O Bi Bi Bi Bi O O O O O O O O Bi Bi Bi Bi O O O O Bi Bi O O Si O O Bi Bi O O O O Bi Bi Bi Bi O O O O O O O O Bi Bi Bi Bi O O O O Bi Bi O O Si O O Bi Bi O O O O Bi Bi Bi Bi O O O O O O O O Bi Bi Bi Bi O O O O Bi Bi O O Si O O Bi Bi O O O O Bi Bi Bi Bi O O O O O O O O Bi Bi Bi Bi O O O O Zr Zr O O O O Hf Hf O O O O Zr Zr O O O O Hf Hf O O O O Zr Zr O O O O Hf Hf O O O O Zr Zr O O O O Hf Hf O O O O Zr Zr O O O O Hf Hf O O O O Zr Zr O O O O Hf Hf O O O O Zr Zr O O O O Hf Hf O O O O Zr Zr O O O O Hf Hf O O O O Zr Zr O O O O Hf Hf O O O O Zr Zr O O O O Hf Hf O O O O Zr Zr O O O O Hf Hf O O O O Zr Zr O O O O Hf Hf O O O O Zr Zr O O O O Hf Hf O O O O Zr Zr O O O O Hf Hf O O O O Zr Zr O O O O Hf Hf O O O O Zr Zr O O O O Hf Hf O O", "substrate_atoms": 132, "positions_from_the_learned_potential_A": [[1.05, 0.92, 7.34], [9.02, 9.15, 7.35], [8.55, 3.18, 8.43], [1.53, 6.9, 8.44], [6.21, 7.88, 8.12], [3.87, 2.19, 8.12], [0.0, 10.07, 8.16], [3.35, 7.79, 8.61], [6.72, 2.29, 8.61], [1.94, 2.8, 8.04], [8.13, 7.27, 8.05], [0.87, 9.04, 9.14], [9.2, 1.03, 9.13], [7.61, 5.08, 9.25], [2.47, 5.0, 9.25], [6.78, 9.98, 9.76], [3.29, 0.09, 9.76], [4.93, 6.88, 9.7], [5.15, 3.19, 9.7], [8.15, 8.01, 10.05], [1.92, 2.06, 10.05], [9.56, 3.5, 10.37], [0.52, 6.58, 10.37], [4.96, 1.32, 10.64], [5.11, 8.76, 10.63], [3.22, 6.86, 11.28], [6.86, 3.22, 11.29], [9.92, 8.38, 11.3], [0.15, 1.69, 11.3], [2.03, 5.13, 11.32], [8.04, 4.95, 11.33], [2.48, 9.91, 11.72], [7.59, 0.16, 11.72], [6.05, 5.95, 12.16], [4.03, 4.12, 12.16], [3.28, 8.24, 12.95], [6.79, 1.83, 12.95], [1.34, 2.56, 12.96], [8.73, 7.51, 12.96], [5.04, 5.04, 13.1], [8.73, 2.56, 13.23], [1.34, 7.51, 13.23], [6.79, 8.24, 13.24], [3.28, 1.83, 13.24], [5.99, 4.08, 14.05], [4.08, 5.99, 14.05], [2.48, 0.13, 14.44], [7.59, 9.94, 14.44], [1.83, 4.89, 14.86], [8.24, 5.18, 14.86], [9.92, 1.76, 14.93], [0.15, 8.31, 14.93], [3.05, 3.05, 15.08], [7.02, 7.02, 15.08], [4.9, 8.73, 15.57], [5.17, 1.34, 15.57], [9.94, 6.38, 15.66], [0.13, 3.69, 15.66], [8.08, 1.99, 16.15], [1.99, 8.08, 16.15], [4.89, 3.28, 16.3], [5.18, 6.79, 16.3], [6.86, 0.15, 16.37], [3.21, 9.92, 16.37], [7.51, 4.9, 16.79], [2.56, 5.17, 16.79], [0.95, 0.95, 17.18], [9.12, 9.12, 17.18], [8.31, 3.21, 17.99], [1.76, 6.86, 17.99], [6.38, 7.59, 18.0], [3.69, 2.48, 18.0], [0.0, 0.0, 18.13], [3.69, 7.59, 18.27], [6.38, 2.48, 18.27], [1.76, 3.21, 18.28], [8.31, 6.86, 18.28], [0.95, 9.12, 19.09], [9.12, 0.95, 19.09], [7.51, 5.17, 19.47], [2.56, 4.9, 19.47], [6.86, 9.92, 19.89], [3.21, 0.15, 19.89], [4.89, 6.79, 19.96], [5.18, 3.28, 19.96], [8.08, 8.08, 20.12], [1.99, 1.99, 20.12], [9.94, 3.69, 20.61], [0.13, 6.38, 20.61], [4.9, 1.34, 20.69], [5.17, 8.73, 20.69], [3.05, 7.02, 21.18], [7.02, 3.05, 21.18], [9.92, 8.31, 21.34], [0.15, 1.76, 21.34], [1.83, 5.18, 21.41], [8.24, 4.89, 21.41], [2.46, 9.93, 21.82], [7.71, 0.17, 21.74], [6.02, 5.99, 22.12], [4.04, 4.18, 22.25], [3.37, 8.29, 23.03], [6.82, 1.77, 23.01], [1.31, 2.53, 23.03], [8.88, 7.5, 23.02], [5.11, 5.07, 23.12], [8.73, 2.56, 23.33], [1.6, 7.41, 23.77], [7.0, 8.28, 23.28], [3.21, 1.83, 23.34], [6.03, 4.02, 24.0], [4.35, 6.07, 24.2], [2.45, 0.04, 24.48], [7.91, 10.06, 24.34], [1.84, 4.87, 26.09], [8.31, 5.31, 26.24], [10.0, 2.02, 24.94], [0.58, 8.31, 25.38], [3.0, 2.83, 25.28], [7.05, 7.07, 25.08], [4.93, 8.87, 25.35], [5.67, 1.5, 25.51], [0.05, 6.46, 26.26], [0.05, 4.05, 25.28], [8.43, 1.94, 26.64], [2.26, 8.38, 26.82], [5.05, 3.44, 25.98], [5.23, 6.96, 26.08], [7.16, 0.15, 26.35], [3.45, 0.09, 26.4], [6.56, 4.08, 27.68], [1.4, 3.64, 27.78], [1.67, 8.74, 48.66], [9.16, 1.35, 48.49], [7.88, 10.02, 47.7], [0.41, 2.52, 47.55], [9.42, 9.11, 46.85], [6.75, 1.21, 46.57], [6.79, 8.77, 46.05], [9.4, 1.6, 45.73], [0.42, 10.01, 45.11], [7.84, 2.48, 44.8], [8.87, 9.24, 44.22], [1.44, 1.2, 43.81], [1.44, 8.75, 43.49], [8.81, 1.76, 43.02], [7.83, 9.99, 42.48], [0.45, 2.43, 42.15], [9.54, 9.3, 41.61], [6.85, 1.18, 41.07], [6.85, 8.74, 40.89], [9.51, 1.73, 40.37], [0.45, 10.0, 39.85], [7.82, 2.45, 39.51], [8.83, 9.29, 38.98], [1.42, 1.19, 38.46], [1.43, 8.74, 38.28], [8.81, 1.76, 37.75], [7.83, 9.99, 37.21], [0.45, 2.43, 36.88], [9.54, 9.3, 36.34], [6.85, 1.18, 35.8], [6.85, 8.74, 35.62], [9.51, 1.73, 35.1], [0.45, 10.0, 34.58], [7.82, 2.45, 34.24], [8.83, 9.29, 33.71], [1.41, 1.21, 33.23], [1.44, 8.77, 32.9], [8.79, 1.73, 32.45], [7.8, 9.98, 31.96], [0.36, 2.52, 31.64], [9.37, 9.2, 30.9], [6.6, 1.08, 30.83], [6.78, 8.73, 30.26], [9.38, 1.82, 29.66], [0.33, 0.11, 29.23], [7.91, 2.73, 28.54], [9.07, 9.14, 28.13], [1.73, 0.91, 28.03], [1.67, 3.7, 48.66], [9.16, 6.38, 48.49], [7.88, 4.98, 47.7], [0.41, 7.55, 47.55], [9.42, 4.08, 46.85], [6.75, 6.24, 46.57], [6.79, 3.73, 46.05], [9.4, 6.63, 45.73], [0.42, 4.97, 45.11], [7.84, 7.51, 44.8], [8.87, 4.2, 44.22], [1.44, 6.23, 43.81], [1.44, 3.72, 43.49], [8.81, 6.8, 43.02], [7.83, 4.95, 42.48], [0.45, 7.47, 42.15], [9.54, 4.27, 41.61], [6.85, 6.22, 41.07], [6.85, 3.7, 40.89], [9.51, 6.77, 40.37], [0.45, 4.96, 39.85], [7.82, 7.48, 39.51], [8.83, 4.26, 38.98], [1.42, 6.22, 38.46], [1.43, 3.71, 38.28], [8.81, 6.8, 37.75], [7.83, 4.95, 37.21], [0.45, 7.47, 36.88], [9.54, 4.27, 36.34], [6.85, 6.22, 35.8], [6.85, 3.7, 35.62], [9.51, 6.77, 35.1], [0.45, 4.96, 34.58], [7.82, 7.48, 34.24], [8.83, 4.26, 33.71], [1.43, 6.24, 33.21], [1.42, 3.72, 33.0], [8.83, 6.79, 32.42], [7.85, 4.95, 31.89], [0.46, 7.48, 31.57], [9.56, 4.31, 30.99], [6.87, 6.17, 30.5], [6.89, 3.59, 30.28], [9.66, 6.74, 29.73], [0.65, 5.02, 29.23], [8.07, 7.68, 29.12], [9.04, 4.47, 28.2], [1.99, 6.1, 28.11], [6.7, 8.74, 48.66], [4.12, 1.35, 48.49], [2.85, 10.02, 47.7], [5.45, 2.52, 47.55], [4.38, 9.11, 46.85], [1.72, 1.21, 46.57], [1.76, 8.77, 46.05], [4.36, 1.6, 45.73], [5.46, 10.01, 45.11], [2.8, 2.48, 44.8], [3.83, 9.24, 44.22], [6.47, 1.2, 43.81], [6.47, 8.75, 43.49], [3.77, 1.76, 43.02], [2.8, 9.99, 42.48], [5.48, 2.43, 42.15], [4.51, 9.3, 41.61], [1.82, 1.18, 41.07], [1.82, 8.74, 40.89], [4.48, 1.73, 40.37], [5.48, 10.0, 39.85], [2.78, 2.45, 39.51], [3.79, 9.29, 38.98], [6.46, 1.19, 38.46], [6.46, 8.74, 38.28], [3.77, 1.76, 37.75], [2.8, 9.99, 37.21], [5.48, 2.43, 36.88], [4.51, 9.3, 36.34], [1.81, 1.18, 35.8], [1.82, 8.74, 35.62], [4.48, 1.73, 35.1], [5.48, 10.0, 34.58], [2.78, 2.45, 34.24], [3.79, 9.29, 33.71], [6.46, 1.2, 33.29], [6.43, 8.71, 32.95], [3.77, 1.72, 32.51], [2.78, 10.06, 31.9], [5.47, 2.47, 31.68], [4.29, 9.04, 30.98], [1.58, 1.22, 30.66], [1.72, 8.8, 30.08], [4.16, 1.53, 29.97], [5.4, 0.06, 29.48], [2.63, 2.49, 28.98], [4.42, 8.9, 28.2], [6.46, 1.25, 28.26], [6.7, 3.7, 48.66], [4.12, 6.38, 48.49], [2.85, 4.98, 47.7], [5.45, 7.55, 47.55], [4.38, 4.08, 46.85], [1.72, 6.24, 46.57], [1.76, 3.73, 46.05], [4.36, 6.63, 45.73], [5.46, 4.97, 45.11], [2.8, 7.51, 44.8], [3.83, 4.2, 44.22], [6.47, 6.23, 43.81], [6.47, 3.72, 43.49], [3.77, 6.8, 43.02], [2.8, 4.95, 42.48], [5.48, 7.47, 42.15], [4.51, 4.27, 41.61], [1.82, 6.22, 41.07], [1.82, 3.7, 40.89], [4.48, 6.77, 40.37], [5.48, 4.96, 39.85], [2.78, 7.48, 39.51], [3.79, 4.26, 38.98], [6.46, 6.22, 38.46], [6.46, 3.71, 38.28], [3.77, 6.8, 37.75], [2.8, 4.95, 37.21], [5.48, 7.47, 36.88], [4.51, 4.27, 36.34], [1.81, 6.22, 35.8], [1.82, 3.7, 35.62], [4.48, 6.77, 35.1], [5.48, 4.96, 34.58], [2.78, 7.48, 34.24], [3.79, 4.26, 33.71], [6.49, 6.21, 33.18], [6.47, 3.71, 32.99], [3.84, 6.72, 32.49], [2.81, 4.97, 31.95], [5.48, 7.39, 31.55], [4.5, 4.22, 31.02], [1.87, 6.29, 30.64], [1.86, 3.73, 30.38], [4.51, 6.6, 29.64], [5.5, 4.83, 29.29], [2.91, 7.62, 28.92], [4.07, 3.74, 28.31], [7.15, 6.76, 27.69]], "relaxed_positions_A": [[1.05, 0.92, 7.34], [9.02, 9.15, 7.35], [8.55, 3.18, 8.43], [1.53, 6.9, 8.44], [6.21, 7.88, 8.12], [3.87, 2.19, 8.12], [0.0, 10.07, 8.16], [3.35, 7.79, 8.61], [6.72, 2.29, 8.61], [1.94, 2.8, 8.04], [8.13, 7.27, 8.05], [0.87, 9.04, 9.14], [9.2, 1.03, 9.13], [7.61, 5.08, 9.25], [2.47, 5.0, 9.25], [6.78, 9.98, 9.76], [3.29, 0.09, 9.76], [4.93, 6.88, 9.7], [5.15, 3.19, 9.7], [8.15, 8.01, 10.05], [1.92, 2.06, 10.05], [9.56, 3.5, 10.37], [0.52, 6.58, 10.37], [4.96, 1.32, 10.64], [5.11, 8.76, 10.63], [3.22, 6.86, 11.28], [6.86, 3.22, 11.29], [9.92, 8.38, 11.3], [0.15, 1.69, 11.3], [2.03, 5.13, 11.32], [8.04, 4.95, 11.33], [2.48, 9.91, 11.72], [7.59, 0.16, 11.72], [6.05, 5.95, 12.16], [4.03, 4.12, 12.16], [3.28, 8.24, 12.95], [6.79, 1.83, 12.95], [1.34, 2.56, 12.96], [8.73, 7.51, 12.96], [5.04, 5.04, 13.1], [8.73, 2.56, 13.23], [1.34, 7.51, 13.23], [6.79, 8.24, 13.24], [3.28, 1.83, 13.24], [5.99, 4.08, 14.05], [4.08, 5.99, 14.05], [2.48, 0.13, 14.44], [7.59, 9.94, 14.44], [1.83, 4.89, 14.86], [8.24, 5.18, 14.86], [9.92, 1.76, 14.93], [0.15, 8.31, 14.93], [3.05, 3.05, 15.08], [7.02, 7.02, 15.08], [4.9, 8.73, 15.57], [5.17, 1.34, 15.57], [9.94, 6.38, 15.66], [0.13, 3.69, 15.66], [8.08, 1.99, 16.15], [1.99, 8.08, 16.15], [4.89, 3.28, 16.3], [5.18, 6.79, 16.3], [6.86, 0.15, 16.37], [3.21, 9.92, 16.37], [7.51, 4.9, 16.79], [2.56, 5.17, 16.79], [0.95, 0.95, 17.18], [9.12, 9.12, 17.18], [8.31, 3.21, 17.99], [1.76, 6.86, 17.99], [6.38, 7.59, 18.0], [3.69, 2.48, 18.0], [0.0, 0.0, 18.13], [3.69, 7.59, 18.27], [6.38, 2.48, 18.27], [1.76, 3.21, 18.28], [8.31, 6.86, 18.28], [0.95, 9.12, 19.09], [9.12, 0.95, 19.09], [7.51, 5.17, 19.47], [2.56, 4.9, 19.47], [6.86, 9.92, 19.89], [3.21, 0.15, 19.89], [4.89, 6.79, 19.96], [5.18, 3.28, 19.96], [8.08, 8.08, 20.12], [1.99, 1.99, 20.12], [9.94, 3.69, 20.61], [0.13, 6.38, 20.61], [4.9, 1.34, 20.69], [5.17, 8.73, 20.69], [3.05, 7.02, 21.18], [7.02, 3.05, 21.18], [9.92, 8.31, 21.34], [0.15, 1.76, 21.34], [1.83, 5.18, 21.41], [8.24, 4.89, 21.41], [2.47, 9.92, 21.83], [7.71, 0.16, 21.74], [6.01, 6.0, 22.14], [4.05, 4.17, 22.27], [3.37, 8.29, 23.01], [6.82, 1.76, 22.99], [1.31, 2.53, 23.03], [8.9, 7.5, 23.04], [5.11, 5.06, 23.13], [8.72, 2.56, 23.33], [1.61, 7.41, 23.75], [7.02, 8.28, 23.27], [3.21, 1.83, 23.33], [6.05, 4.01, 24.0], [4.35, 6.04, 24.24], [2.42, 0.05, 24.49], [7.92, 10.06, 24.35], [1.84, 4.88, 26.07], [8.31, 5.33, 26.22], [9.99, 2.01, 24.93], [0.59, 8.33, 25.35], [3.01, 2.83, 25.28], [7.04, 7.08, 25.09], [4.94, 8.9, 25.35], [5.65, 1.5, 25.5], [0.05, 6.48, 26.22], [0.05, 4.04, 25.3], [8.42, 1.94, 26.64], [2.27, 8.38, 26.82], [5.06, 3.43, 25.97], [5.21, 6.99, 26.08], [7.14, 0.15, 26.34], [3.45, 0.11, 26.39], [6.57, 4.09, 27.69], [1.4, 3.64, 27.77], [1.66, 8.73, 48.65], [9.15, 1.34, 48.49], [7.88, 10.01, 47.69], [0.41, 2.51, 47.54], [9.41, 9.1, 46.84], [6.75, 1.2, 46.56], [6.79, 8.76, 46.05], [9.39, 1.59, 45.72], [0.42, 10.0, 45.11], [7.83, 2.47, 44.8], [8.86, 9.23, 44.22], [1.43, 1.19, 43.81], [1.43, 8.74, 43.49], [8.8, 1.76, 43.01], [7.83, 9.98, 42.47], [0.44, 2.43, 42.14], [9.54, 9.3, 41.6], [6.85, 1.18, 41.07], [6.85, 8.73, 40.89], [9.51, 1.73, 40.37], [0.44, 9.99, 39.84], [7.81, 2.44, 39.5], [8.82, 9.28, 38.98], [1.42, 1.18, 38.46], [1.42, 8.74, 38.27], [8.8, 1.76, 37.74], [7.83, 9.98, 37.2], [0.44, 2.43, 36.87], [9.54, 9.3, 36.33], [6.85, 1.18, 35.8], [6.85, 8.73, 35.62], [9.51, 1.73, 35.1], [0.44, 9.99, 34.57], [7.81, 2.44, 34.23], [8.82, 9.28, 33.71], [1.4, 1.21, 33.23], [1.43, 8.77, 32.9], [8.77, 1.73, 32.44], [7.79, 9.97, 31.96], [0.35, 2.52, 31.63], [9.37, 9.21, 30.9], [6.59, 1.08, 30.84], [6.77, 8.74, 30.26], [9.38, 1.83, 29.66], [0.32, 0.11, 29.23], [7.91, 2.74, 28.51], [9.06, 9.15, 28.13], [1.72, 0.91, 28.03], [1.66, 3.7, 48.65], [9.15, 6.38, 48.49], [7.88, 4.98, 47.69], [0.41, 7.55, 47.54], [9.41, 4.07, 46.84], [6.75, 6.24, 46.56], [6.79, 3.72, 46.05], [9.39, 6.63, 45.72], [0.42, 4.97, 45.11], [7.83, 7.51, 44.8], [8.86, 4.2, 44.22], [1.43, 6.22, 43.81], [1.43, 3.71, 43.49], [8.8, 6.79, 43.01], [7.83, 4.95, 42.47], [0.44, 7.46, 42.14], [9.54, 4.26, 41.6], [6.85, 6.21, 41.07], [6.85, 3.69, 40.89], [9.51, 6.76, 40.37], [0.44, 4.96, 39.84], [7.81, 7.48, 39.5], [8.82, 4.25, 38.98], [1.42, 6.22, 38.46], [1.42, 3.7, 38.27], [8.8, 6.79, 37.74], [7.83, 4.95, 37.2], [0.44, 7.46, 36.87], [9.54, 4.26, 36.33], [6.85, 6.21, 35.8], [6.85, 3.69, 35.62], [9.51, 6.76, 35.1], [0.44, 4.96, 34.57], [7.81, 7.48, 34.23], [8.82, 4.25, 33.71], [1.42, 6.24, 33.21], [1.41, 3.72, 33.0], [8.81, 6.79, 32.42], [7.84, 4.94, 31.88], [0.45, 7.48, 31.56], [9.55, 4.32, 31.0], [6.86, 6.17, 30.5], [6.88, 3.58, 30.28], [9.65, 6.74, 29.73], [0.64, 5.02, 29.23], [8.07, 7.69, 29.11], [9.04, 4.48, 28.18], [1.98, 6.1, 28.1], [6.7, 8.73, 48.65], [4.12, 1.34, 48.49], [2.84, 10.01, 47.69], [5.44, 2.51, 47.54], [4.38, 9.1, 46.84], [1.72, 1.2, 46.56], [1.75, 8.76, 46.05], [4.36, 1.59, 45.72], [5.45, 10.0, 45.11], [2.8, 2.47, 44.8], [3.83, 9.23, 44.22], [6.47, 1.19, 43.81], [6.47, 8.74, 43.49], [3.77, 1.76, 43.01], [2.79, 9.98, 42.47], [5.48, 2.43, 42.14], [4.5, 9.3, 41.6], [1.81, 1.18, 41.07], [1.81, 8.73, 40.89], [4.47, 1.73, 40.37], [5.48, 9.99, 39.84], [2.78, 2.44, 39.5], [3.79, 9.28, 38.98], [6.45, 1.18, 38.46], [6.46, 8.74, 38.27], [3.77, 1.76, 37.74], [2.79, 9.98, 37.2], [5.48, 2.43, 36.87], [4.5, 9.3, 36.33], [1.81, 1.18, 35.8], [1.81, 8.73, 35.62], [4.47, 1.73, 35.1], [5.48, 9.99, 34.57], [2.78, 2.44, 34.23], [3.79, 9.28, 33.71], [6.45, 1.2, 33.29], [6.42, 8.71, 32.95], [3.76, 1.72, 32.51], [2.77, 10.06, 31.88], [5.45, 2.47, 31.68], [4.3, 9.05, 30.99], [1.57, 1.22, 30.66], [1.72, 8.8, 30.07], [4.15, 1.52, 29.97], [5.4, 0.06, 29.47], [2.62, 2.49, 28.97], [4.43, 8.9, 28.2], [6.45, 1.27, 28.27], [6.7, 3.7, 48.65], [4.12, 6.38, 48.49], [2.84, 4.98, 47.69], [5.44, 7.55, 47.54], [4.38, 4.07, 46.84], [1.72, 6.24, 46.56], [1.75, 3.72, 46.05], [4.36, 6.63, 45.72], [5.45, 4.97, 45.11], [2.8, 7.51, 44.8], [3.83, 4.2, 44.22], [6.47, 6.22, 43.81], [6.47, 3.71, 43.49], [3.77, 6.79, 43.01], [2.79, 4.95, 42.47], [5.48, 7.46, 42.14], [4.5, 4.26, 41.6], [1.81, 6.21, 41.07], [1.81, 3.69, 40.89], [4.47, 6.76, 40.37], [5.48, 4.96, 39.84], [2.78, 7.48, 39.5], [3.79, 4.25, 38.98], [6.45, 6.22, 38.46], [6.46, 3.7, 38.27], [3.77, 6.79, 37.74], [2.79, 4.95, 37.2], [5.48, 7.46, 36.87], [4.5, 4.26, 36.33], [1.81, 6.21, 35.8], [1.81, 3.69, 35.62], [4.47, 6.76, 35.1], [5.48, 4.96, 34.57], [2.78, 7.48, 34.23], [3.79, 4.25, 33.71], [6.48, 6.2, 33.18], [6.46, 3.71, 33.0], [3.82, 6.73, 32.49], [2.79, 4.97, 31.95], [5.47, 7.39, 31.53], [4.5, 4.24, 31.02], [1.86, 6.28, 30.64], [1.86, 3.72, 30.38], [4.49, 6.6, 29.63], [5.5, 4.83, 29.28], [2.9, 7.63, 28.9], [4.07, 3.73, 28.31], [7.15, 6.78, 27.69]], "largest_force_eV_per_A": 0.068}, "notes_on_the_results": {"warnings": ["HfZrO₄'s bare levels, and so the dipole, are those of its partly filled plane, and may be far from a real surface's. So may the line-up, where the crystals hardly bond.", "The joined cell has rearranged, moving an atom of O in Bi₁₂SiO₂₀ by 2.1 Å, and another search could end elsewhere.", "The crystals have begun to react or mix, and the values include that. These atoms have lost at least half of their shortest bonds to their own crystal, and are bonded to the other: 1 O of HfZrO₄ (from Hf to Bi).", "Alone, the slab of Bi₁₂SiO₂₀ has rearranged, moving an atom of O by 1.9 Å. Its bare levels are that slab's, and the work is measured against it.", "The method joins the film to the table's slab again only where under 0.5 J/m² of work is left, so this joined cell is the search's own, and may not be the lowest. A lower one would have a higher work, and could have another line-up and dipole.", "The comparison with measurements had each search's own bare slabs and joined cell, so it doesn't test a work that is found this way.", "The comparison with measurements had no search of the whole zone, and took every spin–orbit shift from r²SCAN, so it doesn't test how the edges of Bi₁₂SiO₂₀ are found here."], "why_null": "Values of bare_ionisation_energy_eV, bare_electron_affinity_eV and interface_dipole_eV that aren't known to be sound are left out."}, "run_times": ["structure search with the learned potential PET-MAD and D3 (324 atoms): 2,531 s on 16 vCPUs (AMD EPYC).", "r²SCAN+rVV10 potentials and edges of a bulk crystal in our DFT code, 2 runs (12 to 33 atoms): 9 to 11 s each on 16 vCPUs (AMD EPYC).", "HSE06 band edges of a bulk crystal in our DFT code (33 atoms): 18 s on 60 vCPUs (AMD EPYC).", "HSE06 band edges of a bulk crystal in our DFT code (12 atoms): 15 s on 16 vCPUs (Intel Xeon).", "r²SCAN+rVV10 relaxation of a slab in our DFT code, 7 runs (132 to 324 atoms): 164 to 2,560 s each on 16 vCPUs (AMD EPYC, Intel Xeon).", "r²SCAN+rVV10 single point of a slab in our DFT code, 7 runs (132 to 324 atoms): 56 to 614 s each on 16 vCPUs (AMD EPYC, Intel Xeon).", "r²SCAN+rVV10 single point of the table's slab in our DFT code (132 atoms): 56 s on 16 vCPUs (AMD EPYC).", "HSE06 band edges of Bi₁₂SiO₂₀, at listed points and over the zone, in our DFT code (33 atoms): 38 s on 16 vCPUs (AMD EPYC).", "HSE06 band edges of Bi₁₂SiO₂₀ over the zone, without and with spin–orbit coupling, each started from r²SCAN, in our DFT code (33 atoms): 369 s on 16 vCPUs (Intel Xeon).", "HSE06 band edges of HfZrO₄, at listed points and over the zone, in our DFT code (12 atoms): 19 s on 16 vCPUs (AMD EPYC)."]}